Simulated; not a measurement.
{"series": "Adsorption of ammonia and the primary amines, RNH2, on Si(100)-(2×1), with one Cl on each dimer atom, beyond DFT", "what_changes": "the group R", "about": "These values are gathered from the members' own records, and the series may have further members that aren't given here. A pair of members is compared in the methods that have both. The methods disagree on it if two put it in opposite orders, each by more than any stated margin, and it's otherwise too close to tell if one is within that margin. Signs are counted likewise. A percentage is null where the mean size is within the margin. Agreement between methods doesn't show that they're right.", "quantities": [{"quantity": "adsorption energy, in eV", "methods_and_checks": ["Plane-wave PAW DFT, with one adsorbate in a periodic slab's cell. A learned potential proposed the poses, r²SCAN+rVV10 relaxed the best, and the other functionals took its lowest structure, which they relaxed again on metals and left as it was elsewhere, so another form may be lower in them. Each value is for the lowest structure found in which the adsorbate stays whole, counted from the clean slab and the free adsorbate, and is negative for binding. A member that reacted in every start, or in effect in its lowest structure, is missing. Reactions weren't searched for and no barrier was calculated, so a member with no remark on a lower product may be only metastable too. Members can also differ in their cell, as each one's coverage shows, and unlike surfaces in their slab's thickness and in how fully they're ended. The methods beyond DFT are single points on r²SCAN+rVV10's structures. The RPA takes the whole slab and PBEsol's orbitals, and rSE adds renormalised single excitations. A CCSD(T)-corrected value is RPA+rSE's on the slab, or failing that r²SCAN+rVV10's, plus CCSD(T)'s difference from it on a capped cluster."], "members": [{"member": "NH3", "note": "0.8 per nm²; N bonded to the surface's Si at 2.18 Å, hydrogen-bonded, reaching below the outermost atoms; in r²SCAN+rVV10 its class is unchecked against measurements; in CCSD(T) its class is unchecked against measurements", "CCSD(T)-corrected": -0.17, "RPA+rSE": -0.27, "RPA": -0.09, "r²SCAN+rVV10": -0.25, "rev-vdW-DF2": -0.21, "RPBE-D3": -0.12, "HSE06-D3": -0.26, "ωB97M-V": -0.26}, {"member": "MeNH2", "note": "0.8 per nm²; N bonded to the surface's Si at 1.97 Å, hydrogen-bonded; in r²SCAN+rVV10 its class is unchecked against measurements; in CCSD(T) its class is unchecked against measurements", "CCSD(T)-corrected": -0.39, "RPA+rSE": -0.45, "RPA": -0.25, "r²SCAN+rVV10": -0.4, "rev-vdW-DF2": -0.38, "RPBE-D3": -0.15, "HSE06-D3": -0.39, "ωB97M-V": -0.47}, {"member": "aniline", "note": "0.8 per nm²; no bond to the surface; in r²SCAN+rVV10 its class is unchecked against measurements; in CCSD(T) its class is unchecked against measurements", "CCSD(T)-corrected": -0.38, "RPA+rSE": -0.37, "RPA": -0.29, "r²SCAN+rVV10": -0.39, "rev-vdW-DF2": -0.35, "RPBE-D3": -0.36, "HSE06-D3": -0.41, "ωB97M-V": -0.41}], "agreement": {"margin": 0.05, "all methods": {"on_each_member's_sign": {"agree": 3, "disagree": 0}, "on_each_pair's_order": {"agree": 1, "disagree": 1, "too_close_to_tell": 1}}, "RPA+rSE against CCSD(T)-corrected": {"on_each_member's_sign": {"agree": 3, "disagree": 0}, "on_each_pair's_order": {"agree": 2, "disagree": 0, "too_close_to_tell": 1}, "mean_difference": -0.05, "mean_absolute_difference_as_percent_of_the_mean_size": 18.1, "mean_absolute_difference_in_changes_between_members_as_percent_of_their_mean_size": 50.0}, "RPA against CCSD(T)-corrected": {"on_each_member's_sign": {"agree": 3, "disagree": 0}, "on_each_pair's_order": {"agree": 2, "disagree": 0, "too_close_to_tell": 1}, "mean_difference": 0.103, "mean_absolute_difference_as_percent_of_the_mean_size": 33.0, "mean_absolute_difference_in_changes_between_members_as_percent_of_their_mean_size": 27.3}, "r²SCAN+rVV10 against CCSD(T)-corrected": {"on_each_member's_sign": {"agree": 3, "disagree": 0}, "on_each_pair's_order": {"agree": 2, "disagree": 0, "too_close_to_tell": 1}, "mean_difference": -0.0333, "mean_absolute_difference_as_percent_of_the_mean_size": 10.6, "mean_absolute_difference_in_changes_between_members_as_percent_of_their_mean_size": 31.8}, "rev-vdW-DF2 against CCSD(T)-corrected": {"on_each_member's_sign": {"agree": 3, "disagree": 0}, "on_each_pair's_order": {"agree": 2, "disagree": 0, "too_close_to_tell": 1}, "mean_difference": 0.0, "mean_absolute_difference_as_percent_of_the_mean_size": 8.5, "mean_absolute_difference_in_changes_between_members_as_percent_of_their_mean_size": 31.8}, "RPBE-D3 against CCSD(T)-corrected": {"on_each_member's_sign": {"agree": 3, "disagree": 0}, "on_each_pair's_order": {"agree": 1, "disagree": 0, "too_close_to_tell": 2}, "mean_difference": 0.103, "mean_absolute_difference_as_percent_of_the_mean_size": 33.0, "mean_absolute_difference_in_changes_between_members_as_percent_of_their_mean_size": 100.0}, "HSE06-D3 against CCSD(T)-corrected": {"on_each_member's_sign": {"agree": 3, "disagree": 0}, "on_each_pair's_order": {"agree": 2, "disagree": 0, "too_close_to_tell": 1}, "mean_difference": -0.04, "mean_absolute_difference_as_percent_of_the_mean_size": 12.8, "mean_absolute_difference_in_changes_between_members_as_percent_of_their_mean_size": 40.9}, "ωB97M-V against CCSD(T)-corrected": {"on_each_member's_sign": {"agree": 3, "disagree": 0}, "on_each_pair's_order": {"agree": 2, "disagree": 0, "too_close_to_tell": 1}, "mean_difference": -0.0667, "mean_absolute_difference_as_percent_of_the_mean_size": 21.3, "mean_absolute_difference_in_changes_between_members_as_percent_of_their_mean_size": 27.3}}}]}